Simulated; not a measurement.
{"series": "Clusters of 5 atoms on bare TiN(111), ending in Ti", "what_changes": "the metal", "about": "These values are gathered from the members' own records, and the series may have further members that aren't given here. A pair of members is compared in the methods that have both. The methods disagree on it if two put it in opposite orders, each by more than any stated margin, and it's otherwise too close to tell if one is within that margin. Signs are counted likewise. A percentage is null where the mean size is within the margin. Agreement between methods doesn't show that they're right.", "quantities": [{"quantity": "heaped less flat, for the whole cluster (positive if flat is lower), in eV", "methods_and_checks": ["Slab DFT in our DFT code, on the lowest flat and heaped clusters that a search with learned potentials and DFT found. Each semilocal method relaxed those, and any hybrid's or VASP's values are single points. A positive binding is a gain. One that breaks or much stretches a bond of the slab counts as reacted, and is used only where no other was found, or where most clusters react. A cluster is heaped if an atom sits on top of others, or stands over 1.2 Å above one and clearly further from the slab, so an upright one counts. Any other is called flat, and can be tilted, puckered or even three-dimensional. Either may be a saddle. This method missed our own marks against measurements. In r²SCAN+rVV10, dimers' binding on metals had a median error of 47% (0.09 eV; always guessing the measured median gives 34%), too strong in 6 of 14, with the right sign in 10 of 11 changes over 0.1 eV. Lone atoms' binding, nearly all on metals, had a median error of 26% (0.53 eV; always guessing the measured median gives 15%), too strong in 21 of 26, with the right sign in 48 of 62 changes over 0.1 eV. Whether the flat cluster of six is the lower gave the observed wetting in 50 of 59 pairs, and wrongly said 'wets' in 9 and 'does not wet' in 0, while guessing that metals alone are wetted gets 50. No nitride, silica or passivated face was among these. The search can miss a form's lowest cluster, and the slab, its mesh or a sheet's cell can be too small. A search of twice the effort from another seed, on 25 random pairs whose surface mostly stays intact, ended over 0.1 eV lower for 8 of 129 structures and as much higher for 1 (by at most 1.2 eV, or 11% of that one's binding against free atoms). It found 6 forms that the first hadn't, and missed 3. With a denser mesh (and a metal one layer thicker) or a wider sheet, the binding per atom of 12 clusters of four against free atoms moved by at most 0.09 eV (2%). Heaped less flat moved by at most 0.11 eV (10% of its mean size), but for one case whose new search missed the lowest heap, by 2.0 eV."], "members": [{"member": "Ag", "note": "Its own record lists doubts.", "PBEsol": 1.12, "r²SCAN+rVV10": 1.04, "RPBE": 0.85}, {"member": "Al", "note": "Its own record lists doubts.", "PBEsol": 1.38, "r²SCAN+rVV10": 1.39, "RPBE": 1.17}, {"member": "Au", "note": "Its own record lists doubts.", "PBEsol": 1.23, "r²SCAN+rVV10": 1.18, "RPBE": 0.97}, {"member": "Co", "note": "Its own record lists doubts.", "PBEsol": 1.66, "r²SCAN+rVV10": 1.55, "RPBE": 1.52}, {"member": "Cu", "note": "Its own record lists doubts.", "PBEsol": 1.26, "r²SCAN+rVV10": 1.2, "RPBE": 1.04}, {"member": "Fe", "note": "Its own record lists doubts.", "PBEsol": 1.31, "r²SCAN+rVV10": 1.09, "RPBE": 1.03}, {"member": "Mn", "note": "Its own record lists doubts.", "PBEsol": 1.18, "r²SCAN+rVV10": 0.96, "RPBE": 0.88}, {"member": "Mo", "note": "Its own record lists doubts.", "PBEsol": 1.27, "r²SCAN+rVV10": 1.33, "RPBE": 1.16}, {"member": "Nb", "note": "Its own record lists doubts.", "PBEsol": 1.01, "r²SCAN+rVV10": 1.02, "RPBE": 0.86}, {"member": "Ni", "note": "Its own record lists doubts.", "PBEsol": 1.91, "r²SCAN+rVV10": 1.86, "RPBE": 1.74}, {"member": "Pd", "note": "Its own record lists doubts.", "PBEsol": 2.51, "r²SCAN+rVV10": 2.56, "RPBE": 2.18}, {"member": "Pt", "note": "Its own record lists doubts.", "PBEsol": 2.89, "r²SCAN+rVV10": 3.07, "RPBE": 2.86}, {"member": "Sb", "note": "Its own record lists doubts.", "PBEsol": 5.0, "r²SCAN+rVV10": 4.98, "RPBE": 4.49}, {"member": "Ta", "note": "Its own record lists doubts.", "PBEsol": 1.01, "r²SCAN+rVV10": 0.98, "RPBE": 0.86}, {"member": "Ti", "note": "Its own record lists doubts.", "PBEsol": 1.35, "RPBE": 1.39}, {"member": "W", "note": "Its own record lists doubts.", "PBEsol": 1.11, "r²SCAN+rVV10": 1.1, "RPBE": 0.97}, {"member": "Zn", "note": "Its own record lists doubts.", "PBEsol": 1.09, "r²SCAN+rVV10": 1.12, "RPBE": 0.86}], "agreement": {"margin": 0.05, "RPBE against PBEsol": {"on_each_member's_sign": {"agree": 17, "disagree": 0}, "on_each_pair's_order": {"agree": 113, "disagree": 1, "too_close_to_tell": 22}, "mean_difference": -0.204, "mean_absolute_difference_as_percent_of_the_mean_size": 12.5, "mean_absolute_difference_in_changes_between_members_as_percent_of_their_mean_size": 15.5}, "r²SCAN+rVV10 against PBEsol": {"on_each_member's_sign": {"agree": 16, "disagree": 0}, "on_each_pair's_order": {"agree": 100, "disagree": 5, "too_close_to_tell": 15}, "mean_difference": -0.0319, "mean_absolute_difference_as_percent_of_the_mean_size": 4.4, "mean_absolute_difference_in_changes_between_members_as_percent_of_their_mean_size": 11.9}}}, {"quantity": "binding per atom, against lone adatoms, in eV", "methods_and_checks": ["Slab DFT in our DFT code, on the lowest flat and heaped clusters that a search with learned potentials and DFT found. Each semilocal method relaxed those, and any hybrid's or VASP's values are single points. A positive binding is a gain. One that breaks or much stretches a bond of the slab counts as reacted, and is used only where no other was found, or where most clusters react. A cluster is heaped if an atom sits on top of others, or stands over 1.2 Å above one and clearly further from the slab, so an upright one counts. Any other is called flat, and can be tilted, puckered or even three-dimensional. Either may be a saddle. This method missed our own marks against measurements. In r²SCAN+rVV10, dimers' binding on metals had a median error of 47% (0.09 eV; always guessing the measured median gives 34%), too strong in 6 of 14, with the right sign in 10 of 11 changes over 0.1 eV. Lone atoms' binding, nearly all on metals, had a median error of 26% (0.53 eV; always guessing the measured median gives 15%), too strong in 21 of 26, with the right sign in 48 of 62 changes over 0.1 eV. Whether the flat cluster of six is the lower gave the observed wetting in 50 of 59 pairs, and wrongly said 'wets' in 9 and 'does not wet' in 0, while guessing that metals alone are wetted gets 50. No nitride, silica or passivated face was among these. The search can miss a form's lowest cluster, and the slab, its mesh or a sheet's cell can be too small. A search of twice the effort from another seed, on 25 random pairs whose surface mostly stays intact, ended over 0.1 eV lower for 8 of 129 structures and as much higher for 1 (by at most 1.2 eV, or 11% of that one's binding against free atoms). It found 6 forms that the first hadn't, and missed 3. With a denser mesh (and a metal one layer thicker) or a wider sheet, the binding per atom of 12 clusters of four against free atoms moved by at most 0.09 eV (2%). Heaped less flat moved by at most 0.11 eV (10% of its mean size), but for one case whose new search missed the lowest heap, by 2.0 eV."], "members": [{"member": "Ag", "note": "Its own record lists doubts.", "PBEsol": 0.15, "r²SCAN+rVV10": 0.18, "RPBE": 0.02}, {"member": "Al", "note": "Its own record lists doubts.", "PBEsol": 0.57, "r²SCAN+rVV10": 0.56, "RPBE": 0.51}, {"member": "Au", "note": "Its own record lists doubts.", "PBEsol": 0.09, "r²SCAN+rVV10": 0.11, "RPBE": -0.06}, {"member": "Co", "note": "Its own record lists doubts.", "PBEsol": 0.26, "r²SCAN+rVV10": 0.37, "RPBE": 0.21}, {"member": "Cu", "note": "Its own record lists doubts.", "PBEsol": 0.26, "r²SCAN+rVV10": 0.29, "RPBE": 0.16}, {"member": "Fe", "note": "Its own record lists doubts.", "PBEsol": 0.41, "r²SCAN+rVV10": 0.39, "RPBE": 0.31}, {"member": "Ir", "note": "Its own record lists doubts.", "PBEsol": 0.05, "r²SCAN+rVV10": 0.18, "RPBE": 0.01}, {"member": "Mn", "note": "Its own record lists doubts.", "PBEsol": 0.4, "r²SCAN+rVV10": 0.27, "RPBE": 0.21}, {"member": "Mo", "note": "Its own record lists doubts.", "PBEsol": 1.05, "r²SCAN+rVV10": 0.97, "RPBE": 0.92}, {"member": "Nb", "note": "Its own record lists doubts.", "PBEsol": 1.04, "r²SCAN+rVV10": 0.61, "RPBE": 0.77}, {"member": "Ni", "note": "Its own record lists doubts.", "PBEsol": 0.32, "r²SCAN+rVV10": 0.31, "RPBE": 0.22}, {"member": "Pd", "note": "Its own record lists doubts.", "PBEsol": 0.22, "r²SCAN+rVV10": 0.19, "RPBE": 0.11}, {"member": "Pt", "note": "Its own record lists doubts.", "PBEsol": 0.14, "r²SCAN+rVV10": 0.17, "RPBE": 0.1}, {"member": "Rh", "note": "Its own record lists doubts.", "PBEsol": 0.11, "r²SCAN+rVV10": 0.24, "RPBE": 0.09}, {"member": "Ru", "note": "Its own record lists doubts.", "PBEsol": -0.03, "r²SCAN+rVV10": 0.03, "RPBE": -0.12}, {"member": "Sb", "note": "Its own record lists doubts.", "PBEsol": 0.0, "r²SCAN+rVV10": -0.06, "RPBE": -0.07}, {"member": "Ta", "note": "Its own record lists doubts.", "PBEsol": 1.25, "r²SCAN+rVV10": 0.93, "RPBE": 1.01}, {"member": "Ti", "note": "Its own record lists doubts.", "PBEsol": 0.53, "r²SCAN+rVV10": 0.21, "RPBE": 0.37}, {"member": "W", "note": "Its own record lists doubts.", "PBEsol": 1.32, "r²SCAN+rVV10": 1.28, "RPBE": 1.2}, {"member": "Zn", "note": "Its own record lists doubts.", "PBEsol": 0.21, "r²SCAN+rVV10": 0.23, "RPBE": 0.11}], "agreement": {"margin": 0.04, "r²SCAN+rVV10 against PBEsol": {"on_each_member's_sign": {"agree": 18, "disagree": 0, "too_close_to_tell": 2}, "on_each_pair's_order": {"agree": 150, "disagree": 8, "too_close_to_tell": 32}, "mean_difference": -0.0445, "mean_absolute_difference_as_percent_of_the_mean_size": 23.9, "mean_absolute_difference_in_changes_between_members_as_percent_of_their_mean_size": 35.0}, "RPBE against PBEsol": {"on_each_member's_sign": {"agree": 15, "disagree": 1, "too_close_to_tell": 4}, "on_each_pair's_order": {"agree": 168, "disagree": 0, "too_close_to_tell": 22}, "mean_difference": -0.114, "mean_absolute_difference_as_percent_of_the_mean_size": 27.0, "mean_absolute_difference_in_changes_between_members_as_percent_of_their_mean_size": 16.0}}}, {"quantity": "energy per atom over the bulk metal, in eV", "methods_and_checks": ["Slab DFT in our DFT code, on the lowest flat and heaped clusters that a search with learned potentials and DFT found. Each semilocal method relaxed those, and any hybrid's or VASP's values are single points. A positive binding is a gain. One that breaks or much stretches a bond of the slab counts as reacted, and is used only where no other was found, or where most clusters react. A cluster is heaped if an atom sits on top of others, or stands over 1.2 Å above one and clearly further from the slab, so an upright one counts. Any other is called flat, and can be tilted, puckered or even three-dimensional. Either may be a saddle. This method missed our own marks against measurements. In r²SCAN+rVV10, dimers' binding on metals had a median error of 47% (0.09 eV; always guessing the measured median gives 34%), too strong in 6 of 14, with the right sign in 10 of 11 changes over 0.1 eV. Lone atoms' binding, nearly all on metals, had a median error of 26% (0.53 eV; always guessing the measured median gives 15%), too strong in 21 of 26, with the right sign in 48 of 62 changes over 0.1 eV. Whether the flat cluster of six is the lower gave the observed wetting in 50 of 59 pairs, and wrongly said 'wets' in 9 and 'does not wet' in 0, while guessing that metals alone are wetted gets 50. No nitride, silica or passivated face was among these. The search can miss a form's lowest cluster, and the slab, its mesh or a sheet's cell can be too small. A search of twice the effort from another seed, on 25 random pairs whose surface mostly stays intact, ended over 0.1 eV lower for 8 of 129 structures and as much higher for 1 (by at most 1.2 eV, or 11% of that one's binding against free atoms). It found 6 forms that the first hadn't, and missed 3. With a denser mesh (and a metal one layer thicker) or a wider sheet, the binding per atom of 12 clusters of four against free atoms moved by at most 0.09 eV (2%). Heaped less flat moved by at most 0.11 eV (10% of its mean size), but for one case whose new search missed the lowest heap, by 2.0 eV."], "members": [{"member": "Ag", "note": "Its own record lists doubts.", "PBEsol": -0.34, "r²SCAN+rVV10": -0.24, "RPBE": -0.5}, {"member": "Al", "note": "Its own record lists doubts.", "PBEsol": -0.62, "r²SCAN+rVV10": -0.63, "RPBE": -0.58}, {"member": "Au", "note": "Its own record lists doubts.", "PBEsol": -0.88, "r²SCAN+rVV10": -0.83, "RPBE": -1.07}, {"member": "Co", "note": "Its own record lists doubts.", "PBEsol": 0.38, "r²SCAN+rVV10": 0.35, "RPBE": 0.19}, {"member": "Cu", "note": "Its own record lists doubts.", "PBEsol": -0.03, "r²SCAN+rVV10": 0.03, "RPBE": -0.21}, {"member": "Fe", "note": "Its own record lists doubts.", "PBEsol": 0.56, "r²SCAN+rVV10": 0.55, "RPBE": 0.34}, {"member": "Ir", "note": "Its own record lists doubts.", "PBEsol": -0.34, "r²SCAN+rVV10": -0.46, "RPBE": -0.71}, {"member": "Mo", "note": "Its own record lists doubts.", "PBEsol": 1.01, "r²SCAN+rVV10": 1.04, "RPBE": 0.81}, {"member": "Nb", "note": "Its own record lists doubts.", "PBEsol": 0.75, "r²SCAN+rVV10": 0.75, "RPBE": 0.61}, {"member": "Ni", "note": "Its own record lists doubts.", "PBEsol": -0.06, "r²SCAN+rVV10": 0.04, "RPBE": -0.24}, {"member": "Pd", "note": "Its own record lists doubts.", "PBEsol": -0.8, "r²SCAN+rVV10": -0.76, "RPBE": -1.01}, {"member": "Pt", "note": "Its own record lists doubts.", "PBEsol": -1.12, "r²SCAN+rVV10": -1.19, "RPBE": -1.44}, {"member": "Rh", "note": "Its own record lists doubts.", "PBEsol": -0.52, "r²SCAN+rVV10": -0.62, "RPBE": -0.85}, {"member": "Ru", "note": "Its own record lists doubts.", "PBEsol": 0.41, "r²SCAN+rVV10": 0.31, "RPBE": 0.11}, {"member": "Ta", "note": "Its own record lists doubts.", "PBEsol": 1.06, "r²SCAN+rVV10": 1.16, "RPBE": 0.93}, {"member": "Ti", "note": "Its own record lists doubts.", "PBEsol": 0.35, "r²SCAN+rVV10": 0.25, "RPBE": 0.25}, {"member": "W", "note": "Its own record lists doubts.", "PBEsol": 1.54, "r²SCAN+rVV10": 1.67, "RPBE": 1.36}, {"member": "Zn", "note": "Its own record lists doubts.", "PBEsol": -0.5, "r²SCAN+rVV10": -0.45, "RPBE": -0.58}], "agreement": {"margin": 0.04, "r²SCAN+rVV10 against PBEsol": {"on_each_member's_sign": {"agree": 16, "disagree": 0, "too_close_to_tell": 2}, "on_each_pair's_order": {"agree": 146, "disagree": 0, "too_close_to_tell": 7}, "mean_difference": 0.00667, "mean_absolute_difference_as_percent_of_the_mean_size": 10.6, "mean_absolute_difference_in_changes_between_members_as_percent_of_their_mean_size": 10.6}, "RPBE against PBEsol": {"on_each_member's_sign": {"agree": 17, "disagree": 0, "too_close_to_tell": 1}, "on_each_pair's_order": {"agree": 143, "disagree": 4, "too_close_to_tell": 6}, "mean_difference": -0.191, "mean_absolute_difference_as_percent_of_the_mean_size": 31.2, "mean_absolute_difference_in_changes_between_members_as_percent_of_their_mean_size": 12.4}}}]}